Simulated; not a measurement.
{"material": "Immm Na₂PtO₂(001) on C2/c ZrMo₂O₈(001)", "family": "junctions of semiconductors and insulators", "design": {"substrate": "ZrMo2O8", "film": "Na2PtO2", "fit": 1}, "method": "One abrupt interface between two stoichiometric slabs in vacuum, at 0 K, with the film strained to the substrate. Indices are on the axes of each space group's standard setting. Each crystal was relaxed beforehand in r²SCAN+rVV10 in VASP. The learned potential PET-MAD ranked its faces and endings, and with D3 chose the arrangement, and but for magnetic metals and some other magnets set the film's thinning and inner displacements and each slab's far face, which DFT holds as they are. r²SCAN+rVV10 in our DFT code (PAW, 480 eV, dipole correction) relaxed up to 6 Å on each side of the interface, and the same atoms of each slab alone, for up to three pairs of endings. The values are those of the pair with the highest work of separation less the cost of its two cuts, which is the potential's less what the bare slabs gain in DFT. Band edges are those of the unstrained bulk crystals in HSE06, plus any spin–orbit shift from r²SCAN in VASP, lined up by the atoms' potentials in each slab's middle, and followed to the interface along any field there.", "check_against_measurements": {"summary": "The valence offsets were compared with published measurements on 103 pairs, whatever face was measured, and the conduction offsets on 40, many of them derived from measured gaps. They were 0.91 and 0.93 eV off (root mean square). Half of the valence offsets were within 0.38 eV, but 19 missed by over 1 eV, and the worst by 3.9 eV. Sorted afterwards, those with a face that is said to be made neutral by a partly filled plane, or with a warning of a field, did no better than predicting no change, and those with a gap of over 6 eV were about 1.2 eV off. The work and the dipole are unchecked. About a fifth of the library was added after this comparison: most of its magnets, ordered alloys and semimetals, every crystal of over 24 atoms, and those with Pr, Nd or a noble gas.", "properties": {"valence offset": {"bar": "missed, with a mean error in a change of 0.92 eV, against a bar of 0.35 and 1.76 for predicting no change", "least_change_taken_as_resolved": "0.95 eV"}, "conduction offset": {"bar": "missed, with a mean error in a change of 0.70 eV, against a bar of 0.35 and 1.42 for predicting no change", "least_change_taken_as_resolved": "0.95 eV"}}}, "known_limit": "Our DFT code often warns that a k-mesh, which is shifted off Γ, lacks the crystal's symmetry. For 107 bulk crystals with that warning, the HSE06 gaps were within 0.1 eV of VASP's. Its effect on the slabs is untested.", "warnings": ["Nothing tests how far the two crystals would react in time, or whether this interface could be grown. Other faces, endings or oxygen contents can give very different values."], "caution": "Some of these results are doubtful; see the notes after them.", "substrate": {"formula": "ZrMo2O8", "space_group": "C2/c", "lattice_lengths_A": [11.479, 7.852, 7.46], "face": "(001)", "cells_in_the_ending": 1, "outer_planes_before_relaxing": "O₂, O₂ at 0.8 Å, ZrMo₂ at 1.2 Å, O₂ at 1.6 Å", "on_the_relaxed_bare_face": "each element's outermost atom lies at a depth of 0.0 Å for O, 1.2 Å for Zr and 1.2 Å for Mo", "hse06_gap_eV": 4.33, "r2scan_rvv10_gap_without_spin_orbit_coupling_eV": 3.3, "spin_orbit_coupling_included": true, "bare_ionisation_energy_eV": 9.1, "bare_electron_affinity_eV": 4.77}, "film": {"formula": "Na2PtO2", "space_group": "Immm", "lattice_lengths_A": [3.136, 4.539, 9.351], "face": "(001)", "cells_in_the_ending": 1, "outer_planes_before_relaxing": "Na, O at 0.3 Å, Pt at 1.6 Å, O at 3.0 Å", "on_the_relaxed_bare_face": "each element's outermost atom lies at a depth of 0.0 Å for Na, 0.1 Å for O and 1.4 Å for Pt", "note": "The lattice lengths are the unstrained crystal's, and the bare levels the strained film's.", "hse06_gap_eV": 3.19, "r2scan_rvv10_gap_without_spin_orbit_coupling_eV": 1.97, "spin_orbit_coupling_included": true, "bare_ionisation_energy_eV": 3.75, "bare_electron_affinity_eV": 0.56}, "fit": "6 cells of Na₂PtO₂(001) on 2 of ZrMo₂O₈(001), with [210] along [010], in 90.1 Å² and 252 atoms; the film is strained by +4.5% and +1.0% in the plane and −2.0% along its normal", "values": {"valence_offset_eV": 3.16, "conduction_offset_eV": 2.02, "work_of_separation_J_per_m2": 0.75, "shortest_distance_across_A": 2.31, "interface_dipole_eV": -2.19, "alignment": "staggered (type II), with the lower conduction edge in ZrMo₂O₈ and the higher valence edge in Na₂PtO₂"}, "standard_errors": {}, "definitions": {"valence_offset_eV": "The film's valence edge less the substrate's.", "conduction_offset_eV": "The film's conduction edge less the substrate's.", "work_of_separation_J_per_m2": "The energy to part the interface into two relaxed slabs, with the film still strained.", "shortest_distance_across_A": "The shortest distance between an atom of the substrate and one of the film.", "interface_dipole_eV": "How far joining raises the film's levels against the substrate's, from where a common vacuum level puts them."}, "search": ["the learned potential PET-MAD, with D3's dispersion, relaxed 32 placings, and has a work of separation of 1.03 J/m² for this one", "ZrMo₂O₈ ends, before relaxing and in one cell of its face, in O₂, O₂ at 0.8 Å, ZrMo₂ at 1.2 Å, O₂ at 1.6 Å", "Na₂PtO₂ ends, before relaxing and in one cell of its face, in Na, O at 0.3 Å, Pt at 1.6 Å, O at 3.0 Å"], "other_endings": [], "bonding": "shortest distance across 2.31 Å (Na–O, the film's atom first); contacts within 1.17 times their covalent radii and 0.7 Å of both atoms' shortest: Na–O 16.6 per nm² at 2.31–2.70 Å, Na–Mo 1.1 per nm² at 3.01 Å", "structure": {"cell_A": [[-4.434, 6.481, 0.0], [-9.474, -6.481, 0.0], [0.0, 0.0, 50.4]], "symbols": "O O O O Mo Zr Mo O O O O O O O O Mo Zr Mo O O O O O O O O Mo Zr Mo O O O O O O O O Mo Zr Mo O O O O O O O O Mo Zr Mo O O O O O O O O Mo Zr Mo O O O O O O O O Mo Zr Mo O O O O O O O O Mo Zr Mo O O O O O O O O Mo Zr Mo O O O O O O O O Mo Zr Mo O O O O O O O O Mo Zr Mo O O O O O O O O Mo Zr Mo O O O O Na O Pt O Na Na O Pt O Na Na O Pt O Na Na O Pt O Na Na O Pt O Na Na O Pt O Na Na O Pt O Na Na O Pt O Na Na O Pt O Na Na O Pt O Na Na O Pt O Na Na O Pt O Na Na O Pt O Na Na O Pt O Na Na O Pt O Na Na O Pt O Na Na O Pt O Na Na O Pt O Na Na O Pt O Na Na O Pt O Na Na O Pt O Na Na O Pt O Na Na O Pt O Na Na O Pt O Na", "substrate_atoms": 132, "positions_from_the_learned_potential_A": [[-2.48, 0.0, 6.83], [-9.35, -5.0, 6.99], [-10.57, -2.64, 7.78], [-5.38, 4.08, 7.61], [-3.75, -0.07, 8.07], [-7.48, -0.34, 8.06], [-9.19, -3.58, 8.09], [-12.39, -0.73, 7.8], [-4.15, 1.54, 8.45], [-9.34, -0.54, 9.26], [-9.82, -5.16, 9.31], [-9.03, -3.11, 10.05], [-4.53, 5.29, 10.08], [-2.98, 3.04, 10.68], [-11.22, -1.02, 10.87], [-9.79, -4.66, 11.2], [-9.12, -1.35, 11.23], [-3.26, 4.6, 11.24], [-1.68, 0.74, 11.5], [-5.96, 0.94, 11.8], [-9.96, -3.15, 12.29], [-4.95, 4.55, 12.4], [-12.24, -2.04, 13.18], [-9.75, -0.82, 13.29], [-4.27, 1.52, 13.84], [-1.58, 1.75, 14.11], [-4.47, 4.36, 14.32], [-10.59, -2.68, 14.37], [-2.94, 0.65, 14.42], [-8.51, -2.99, 14.62], [-7.32, -0.57, 14.89], [-3.15, 3.69, 15.44], [-10.58, -0.91, 15.56], [-2.94, 1.17, 16.33], [-10.37, -3.43, 16.44], [-6.2, 0.83, 16.99], [-5.01, 3.25, 17.27], [-10.58, -0.39, 17.47], [-2.93, 2.94, 17.52], [-9.05, -4.1, 17.57], [-11.95, -1.49, 17.78], [-9.26, -1.26, 18.05], [-3.77, 1.09, 18.6], [-10.76, -4.18, 18.71], [-6.05, 2.19, 19.49], [-3.56, 3.41, 19.6], [-7.5, -0.71, 20.16], [-11.78, -0.49, 20.45], [-10.28, -4.36, 20.58], [-4.4, 1.61, 20.62], [-3.68, 4.9, 20.71], [-2.3, 1.21, 21.0], [-10.6, -2.83, 21.22], [-8.89, -5.0, 21.73], [-4.42, 3.37, 21.95], [-13.14, -1.03, 22.61], [-4.17, 0.76, 22.75], [-8.94, -1.28, 22.81], [-1.18, 1.27, 23.73], [-4.39, 4.0, 23.85], [-6.25, 0.74, 23.65], [-2.66, 0.19, 23.63], [-5.56, 2.59, 24.42], [-2.94, 3.29, 24.33], [-4.26, 5.61, 24.89], [-3.26, 0.19, 25.25], [-9.43, 0.0, 6.83], [-6.83, 1.48, 6.99], [-8.05, 3.84, 7.78], [-7.9, -2.4, 7.61], [-10.7, -0.07, 8.07], [-0.53, -0.34, 8.06], [-6.67, 2.9, 8.09], [-5.44, -0.73, 7.8], [-11.1, 1.54, 8.45], [-2.38, -0.54, 9.26], [-7.3, 1.32, 9.31], [-6.51, 3.37, 10.05], [-7.06, -1.19, 10.08], [-5.5, -3.44, 10.68], [-4.27, -1.02, 10.87], [-7.27, 1.82, 11.2], [-2.17, -1.35, 11.23], [-5.78, -1.88, 11.24], [-8.64, 0.74, 11.5], [-8.48, -5.54, 11.8], [-7.44, 3.33, 12.29], [-7.47, -1.93, 12.4], [-5.29, -2.04, 13.18], [-2.79, -0.82, 13.29], [-11.22, 1.52, 13.84], [-8.53, 1.75, 14.11], [-6.99, -2.12, 14.32], [-8.07, 3.8, 14.37], [-9.89, 0.65, 14.42], [-5.99, 3.49, 14.62], [-4.8, 5.92, 14.89], [-5.67, -2.79, 15.44], [-3.63, -0.91, 15.56], [-9.89, 1.17, 16.33], [-7.85, 3.05, 16.44], [-8.72, -5.65, 16.99], [-7.53, -3.23, 17.27], [-3.63, -0.39, 17.47], [-5.46, -3.54, 17.52], [-6.53, 2.38, 17.57], [-4.99, -1.49, 17.78], [-2.3, -1.26, 18.05], [-10.73, 1.09, 18.6], [-8.24, 2.3, 18.71], [-8.57, -4.29, 19.49], [-6.08, -3.07, 19.6], [-4.99, 5.78, 20.15], [-4.83, -0.45, 20.39], [-7.79, 2.17, 20.58], [-11.34, 1.58, 20.61], [-6.16, -1.58, 20.69], [-9.25, 1.25, 21.02], [-8.09, 3.71, 21.18], [-6.46, 1.48, 21.77], [-6.81, -3.16, 21.91], [-6.06, -1.06, 22.6], [-11.07, 0.79, 22.87], [-2.06, -1.4, 23.27], [-8.22, 1.23, 23.96], [-6.86, -2.53, 23.76], [-8.65, -5.72, 23.65], [-9.6, 0.04, 23.68], [-8.2, -3.72, 24.24], [-5.51, -3.21, 24.55], [-7.04, -1.02, 24.77], [-10.31, -0.65, 25.11], [-2.32, 3.02, 43.57], [-4.53, 6.26, 43.41], [-1.64, 0.3, 42.15], [-4.55, 6.23, 40.86], [-5.39, 4.07, 40.45], [-1.64, 0.29, 39.15], [-10.28, -4.03, 38.79], [-8.75, -4.57, 37.5], [-10.28, -4.03, 36.21], [-1.64, 0.29, 35.88], [-2.33, 2.99, 34.53], [-4.55, 6.23, 34.21], [-1.64, 0.29, 32.92], [-3.17, 0.84, 31.65], [-5.38, 4.07, 31.31], [-1.66, 0.28, 29.95], [-10.26, -4.1, 29.62], [-5.35, 4.13, 28.4], [-6.87, 4.65, 27.18], [-1.31, 0.12, 26.79], [-7.05, -0.22, 43.57], [-9.27, 3.02, 43.41], [-6.37, -2.94, 42.15], [-9.28, 2.99, 40.86], [-10.13, 0.83, 40.45], [-6.38, -2.95, 39.15], [-5.54, -0.79, 38.79], [-4.01, -1.33, 37.5], [-5.54, -0.79, 36.21], [-6.38, -2.95, 35.88], [-7.07, -0.25, 34.53], [-9.29, 2.99, 34.21], [-6.38, -2.95, 32.92], [-7.91, -2.4, 31.64], [-10.11, 0.83, 31.27], [-6.36, -2.95, 29.94], [-5.56, -0.79, 29.61], [-10.04, 1.03, 28.31], [-11.58, 1.57, 27.08], [-6.6, -2.55, 26.8], [-5.37, 4.1, 43.57], [-3.16, 0.86, 43.41], [-4.69, 1.38, 42.15], [-3.17, 0.83, 40.86], [-4.01, -1.33, 40.45], [-4.7, 1.37, 39.15], [-3.86, 3.53, 38.79], [-2.33, 2.99, 37.5], [-3.86, 3.53, 36.21], [-4.7, 1.37, 35.88], [-5.39, 4.07, 34.53], [-3.17, 0.83, 34.21], [-4.7, 1.37, 32.92], [-6.23, 1.92, 31.65], [-4.02, -1.32, 31.29], [-4.7, 1.38, 29.92], [-3.82, 3.54, 29.67], [-3.97, -1.23, 28.35], [-5.43, -0.47, 27.15], [-4.57, 1.64, 26.67], [-10.11, 0.86, 43.57], [-7.9, -2.38, 43.41], [-9.43, -1.86, 42.15], [-7.91, -2.41, 40.86], [-8.75, -4.57, 40.45], [-9.43, -1.87, 39.15], [-8.6, 0.29, 38.79], [-7.07, -0.25, 37.5], [-8.6, 0.29, 36.21], [-9.44, -1.87, 35.88], [-10.13, 0.83, 34.53], [-7.91, -2.41, 34.21], [-9.44, -1.87, 32.92], [-10.96, -1.31, 31.64], [-8.73, -4.56, 31.27], [-9.44, -1.86, 29.78], [-8.6, 0.34, 29.61], [-8.72, -4.57, 28.32], [-10.29, -4.09, 27.12], [-10.26, -3.07, 25.16], [-4.0, -1.3, 43.57], [-6.22, 1.94, 43.41], [-7.75, 2.46, 42.15], [-6.23, 1.91, 40.86], [-7.07, -0.25, 40.45], [-7.75, 2.45, 39.15], [-6.92, 4.61, 38.79], [-5.39, 4.07, 37.5], [-6.92, 4.61, 36.21], [-7.76, 2.45, 35.88], [-4.01, -1.33, 34.53], [-6.23, 1.91, 34.21], [-7.76, 2.45, 32.92], [-9.28, 3.0, 31.65], [-7.08, -0.23, 31.28], [-7.76, 2.49, 29.8], [-6.93, 4.6, 29.66], [-7.0, -0.02, 28.35], [-8.36, 0.88, 27.21], [-7.88, 2.93, 25.96], [-8.73, -4.55, 43.57], [-10.95, -1.3, 43.41], [-12.49, -0.78, 42.15], [-10.96, -1.33, 40.86], [-2.33, 2.99, 40.45], [-12.49, -0.79, 39.15], [-11.65, 1.37, 38.79], [-10.13, 0.83, 37.5], [-11.65, 1.37, 36.21], [-12.49, -0.79, 35.88], [-8.75, -4.57, 34.53], [-10.97, -1.33, 34.21], [-12.49, -0.79, 32.92], [-4.54, 6.24, 31.65], [-2.29, 2.99, 31.3], [-12.51, -0.78, 29.93], [-11.64, 1.34, 29.58], [-2.31, 2.99, 28.37], [-3.78, 3.72, 27.18], [-12.02, -0.79, 26.71]], "relaxed_positions_A": [[-2.48, 0.0, 6.83], [-9.35, -5.0, 6.99], [-10.57, -2.64, 7.78], [-5.38, 4.08, 7.61], [-3.75, -0.07, 8.07], [-7.48, -0.34, 8.06], [-9.19, -3.58, 8.09], [-12.39, -0.73, 7.8], [-4.15, 1.54, 8.45], [-9.34, -0.54, 9.26], [-9.82, -5.16, 9.31], [-9.03, -3.11, 10.05], [-4.53, 5.29, 10.08], [-2.98, 3.04, 10.68], [-11.22, -1.02, 10.87], [-9.79, -4.66, 11.2], [-9.12, -1.35, 11.23], [-3.26, 4.6, 11.24], [-1.68, 0.74, 11.5], [-5.96, 0.94, 11.8], [-9.96, -3.15, 12.29], [-4.95, 4.55, 12.4], [-12.24, -2.04, 13.18], [-9.75, -0.82, 13.29], [-4.27, 1.52, 13.84], [-1.58, 1.75, 14.11], [-4.47, 4.36, 14.32], [-10.59, -2.68, 14.37], [-2.94, 0.65, 14.42], [-8.51, -2.99, 14.62], [-7.32, -0.57, 14.89], [-3.15, 3.69, 15.44], [-10.58, -0.91, 15.56], [-2.94, 1.17, 16.33], [-10.37, -3.43, 16.44], [-6.2, 0.83, 16.99], [-5.01, 3.25, 17.27], [-10.58, -0.39, 17.47], [-2.93, 2.94, 17.52], [-9.05, -4.1, 17.57], [-11.95, -1.49, 17.78], [-9.26, -1.26, 18.05], [-3.77, 1.09, 18.6], [-10.76, -4.18, 18.71], [-6.05, 2.19, 19.49], [-3.56, 3.41, 19.6], [-7.52, -0.74, 20.17], [-11.82, -0.48, 20.41], [-10.25, -4.29, 20.61], [-4.37, 1.61, 20.69], [-3.72, 4.91, 20.7], [-2.32, 1.26, 21.29], [-10.58, -2.76, 21.21], [-8.85, -5.02, 21.75], [-4.51, 3.41, 21.9], [-13.11, -1.03, 22.58], [-4.28, 0.8, 22.69], [-8.92, -1.3, 22.8], [-1.09, 1.4, 23.76], [-4.42, 4.05, 23.81], [-6.19, 0.77, 23.67], [-2.59, 0.4, 23.41], [-5.62, 2.63, 24.39], [-3.0, 3.26, 24.28], [-4.23, 5.68, 24.88], [-3.27, 0.37, 25.01], [-9.43, 0.0, 6.83], [-6.83, 1.48, 6.99], [-8.05, 3.84, 7.78], [-7.9, -2.4, 7.61], [-10.7, -0.07, 8.07], [-0.53, -0.34, 8.06], [-6.67, 2.9, 8.09], [-5.44, -0.73, 7.8], [-11.1, 1.54, 8.45], [-2.38, -0.54, 9.26], [-7.3, 1.32, 9.31], [-6.51, 3.37, 10.05], [-7.06, -1.19, 10.08], [-5.5, -3.44, 10.68], [-4.27, -1.02, 10.87], [-7.27, 1.82, 11.2], [-2.17, -1.35, 11.23], [-5.78, -1.88, 11.24], [-8.64, 0.74, 11.5], [-8.48, -5.54, 11.8], [-7.44, 3.33, 12.29], [-7.47, -1.93, 12.4], [-5.29, -2.04, 13.18], [-2.79, -0.82, 13.29], [-11.22, 1.52, 13.84], [-8.53, 1.75, 14.11], [-6.99, -2.12, 14.32], [-8.07, 3.8, 14.37], [-9.89, 0.65, 14.42], [-5.99, 3.49, 14.62], [-4.8, 5.92, 14.89], [-5.67, -2.79, 15.44], [-3.63, -0.91, 15.56], [-9.89, 1.17, 16.33], [-7.85, 3.05, 16.44], [-8.72, -5.65, 16.99], [-7.53, -3.23, 17.27], [-3.63, -0.39, 17.47], [-5.46, -3.54, 17.52], [-6.53, 2.38, 17.57], [-4.99, -1.49, 17.78], [-2.3, -1.26, 18.05], [-10.73, 1.09, 18.6], [-8.24, 2.3, 18.71], [-8.57, -4.29, 19.49], [-6.08, -3.07, 19.6], [-5.03, 5.81, 20.13], [-4.85, -0.43, 20.36], [-7.78, 2.19, 20.6], [-11.33, 1.58, 20.66], [-6.16, -1.58, 20.7], [-9.26, 1.25, 21.01], [-8.12, 3.74, 21.2], [-6.49, 1.49, 21.78], [-6.8, -3.16, 21.9], [-6.07, -1.06, 22.58], [-11.04, 0.77, 22.86], [-1.99, -1.21, 23.15], [-8.21, 1.21, 23.93], [-6.82, -2.52, 23.76], [-8.62, -5.69, 23.66], [-9.57, 0.02, 23.67], [-8.15, -3.69, 24.27], [-5.47, -3.21, 24.54], [-7.0, -1.02, 24.78], [-10.28, -0.67, 25.1], [-2.3, 3.06, 43.48], [-4.52, 6.3, 43.31], [-1.62, 0.34, 42.05], [-4.53, 6.27, 40.76], [-5.38, 4.12, 40.35], [-1.62, 0.33, 39.05], [-10.26, -3.99, 38.69], [-8.73, -4.52, 37.4], [-10.26, -3.99, 36.11], [-1.63, 0.33, 35.78], [-2.32, 3.04, 34.43], [-4.53, 6.28, 34.11], [-1.63, 0.34, 32.82], [-3.16, 0.87, 31.54], [-5.38, 4.11, 31.23], [-1.64, 0.31, 29.83], [-10.26, -4.06, 29.53], [-5.35, 4.16, 28.3], [-6.88, 4.68, 27.07], [-1.41, 0.12, 26.46], [-7.04, -0.18, 43.48], [-9.26, 3.06, 43.31], [-6.36, -2.9, 42.05], [-9.27, 3.03, 40.76], [-10.11, 0.87, 40.35], [-6.36, -2.91, 39.05], [-5.53, -0.74, 38.69], [-4.0, -1.28, 37.4], [-5.53, -0.75, 36.11], [-6.37, -2.91, 35.78], [-7.05, -0.2, 34.43], [-9.27, 3.04, 34.11], [-6.37, -2.9, 32.82], [-7.9, -2.36, 31.53], [-10.1, 0.87, 31.2], [-6.35, -2.91, 29.87], [-5.54, -0.75, 29.51], [-10.03, 1.06, 28.23], [-11.58, 1.57, 26.99], [-6.55, -2.56, 26.76], [-5.36, 4.14, 43.48], [-3.14, 0.9, 43.31], [-4.68, 1.42, 42.05], [-3.15, 0.87, 40.76], [-4.0, -1.29, 40.35], [-4.68, 1.41, 39.05], [-3.85, 3.58, 38.69], [-2.32, 3.04, 37.4], [-3.85, 3.57, 36.11], [-4.69, 1.41, 35.78], [-5.37, 4.12, 34.43], [-3.16, 0.88, 34.11], [-4.69, 1.42, 32.82], [-6.21, 1.96, 31.54], [-4.0, -1.28, 31.22], [-4.68, 1.44, 29.84], [-3.81, 3.6, 29.56], [-3.96, -1.19, 28.27], [-5.42, -0.43, 27.06], [-4.46, 1.64, 26.53], [-10.1, 0.9, 43.48], [-7.88, -2.34, 43.31], [-9.42, -1.82, 42.05], [-7.89, -2.37, 40.76], [-8.74, -4.53, 40.35], [-9.42, -1.83, 39.05], [-8.58, 0.34, 38.69], [-7.05, -0.2, 37.4], [-8.58, 0.33, 36.11], [-9.42, -1.83, 35.78], [-10.11, 0.88, 34.43], [-7.89, -2.37, 34.11], [-9.42, -1.82, 32.82], [-10.94, -1.28, 31.53], [-8.73, -4.52, 31.2], [-9.42, -1.81, 29.72], [-8.58, 0.39, 29.53], [-8.72, -4.53, 28.23], [-10.31, -4.12, 27.03], [-10.3, -3.07, 25.07], [-3.98, -1.26, 43.48], [-6.2, 1.98, 43.31], [-7.74, 2.5, 42.05], [-6.21, 1.95, 40.76], [-7.06, -0.21, 40.35], [-7.74, 2.49, 39.05], [-6.9, 4.66, 38.69], [-5.37, 4.12, 37.4], [-6.9, 4.65, 36.11], [-7.74, 2.5, 35.78], [-4.0, -1.28, 34.43], [-6.21, 1.96, 34.11], [-7.74, 2.5, 32.82], [-9.27, 3.04, 31.54], [-7.07, -0.19, 31.21], [-7.74, 2.53, 29.76], [-6.92, 4.63, 29.55], [-6.99, 0.01, 28.27], [-8.37, 0.89, 27.12], [-7.85, 2.91, 25.89], [-8.72, -4.5, 43.48], [-10.94, -1.26, 43.31], [-12.47, -0.74, 42.05], [-10.95, -1.29, 40.76], [-2.32, 3.04, 40.35], [-12.47, -0.75, 39.05], [-11.64, 1.42, 38.69], [-10.11, 0.88, 37.4], [-11.64, 1.41, 36.11], [-12.48, -0.75, 35.78], [-8.73, -4.53, 34.43], [-10.95, -1.28, 34.11], [-12.48, -0.74, 32.82], [-4.53, 6.28, 31.54], [-2.29, 3.03, 31.22], [-12.5, -0.74, 29.86], [-11.63, 1.39, 29.48], [-2.3, 3.02, 28.28], [-3.78, 3.73, 27.09], [-12.06, -0.77, 26.66]], "largest_force_eV_per_A": 0.069}, "notes_on_the_results": {"warnings": ["The slab of Na₂PtO₂ carries a field, by which its levels are put 0.16 eV higher at the interface than in its middle. The values are less sure for that.", "The joined cell has next to no gap in r²SCAN, so the offsets depend on how the states there are filled.", "The joined cell has rearranged, moving an atom of O in ZrMo₂O₈ by 1.4 Å and an atom of Na in Na₂PtO₂ by 2.2 Å, and another search could end elsewhere.", "The crystals have begun to react or mix, and the values include that. These atoms have lost at least half of their shortest bonds to their own crystal, and are bonded to the other: 2 O of ZrMo₂O₈ (from Zr to Na) and 1 Na of Na₂PtO₂ (from O to O)."]}, "run_times": ["structure search with the learned potential PET-MAD and D3 (252 atoms): 802 s on 16 vCPUs (Intel Xeon).", "r²SCAN+rVV10 potentials and edges of a bulk crystal in our DFT code, 2 runs (5 to 22 atoms): 5 to 9 s each on 16 vCPUs (AMD EPYC).", "HSE06 band edges of a bulk crystal in our DFT code (22 atoms): 20 s on 60 vCPUs (AMD EPYC).", "HSE06 band edges of a bulk crystal in our DFT code (5 atoms): 7 s on 16 vCPUs (AMD EPYC).", "r²SCAN+rVV10 relaxation of a slab in our DFT code, 3 runs (120 to 252 atoms): 74 to 2,215 s each on 16 vCPUs (Intel Xeon).", "r²SCAN+rVV10 single point of a slab in our DFT code, 3 runs (120 to 252 atoms): 57 to 442 s each on 16 vCPUs (AMD EPYC, Intel Xeon)."]}